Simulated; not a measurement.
{"series": "The structure and bands of amorphous In–Ga–Sn oxides with Ga:Sn = 1:1", "what_changes": "In's share of the cations, with the O that keeps every cation fully oxidised, and the cells' size and rate of cooling where the members' names differ in them. Size alone can do as much as a cation, since In-rich cells of 60 metal atoms quenched 2 to 3% denser than those of 72. Films of In, Ga and Zn alone, but for In₂O₃ in its smaller cells, were quenched by another version of the learned potential", "about": "These values are gathered from the members' own records, and the series may have further members that aren't given here. A pair of members is compared in the methods that have both. The methods disagree on it if two put it in opposite orders, each by more than any stated margin, and it's otherwise too close to tell if one is within that margin. Signs are counted likewise. A percentage is null where the mean size is within the margin. Agreement between methods doesn't show that they're right.", "quantities": [{"quantity": "gap, in eV", "methods_and_checks": ["Plane-wave PAW calculations in the DFT code, on periodic amorphous cells of 52 to 72 metal atoms, which a learned potential quenched and r²SCAN relaxed. The other methods are single points there, and the nuclei are at rest. DD-PBE0 has 1/ε∞ of exact exchange, and HISS is a double range-separated hybrid. DD-RSH-CAM has Thomas and Fermi's range here, counting any filled outer d shells, which isn't fitted to ε(q) as the published method's is. Each value is from six cells, which the methods share, so they can agree on a difference that is only the cells' scatter. Cells that began to crystallise, or that formed an O–O or metal–metal bond, were dropped, and r²SCAN aged the rest by keeping the lower forms that passing defects set off. Real films are sputtered or grown, and not quenched. The gap is from the highest filled level to the lowest empty one. The former is a localised tail state, so it isn't a Tauc gap. Before any ageing, eight cells of InGaZnO₄ that were three times as large had mean gaps at Γ 11 ± 4% narrower in r²SCAN and 7 ± 2% in HSE06 than eight of 168 atoms (with standard errors). So the gap isn't converged in size, probably since a larger cell holds a deeper tail state. Measured amorphous oxides with Sn, Si or Mg were compared with the nearest of our films, or with a mean of two. Films with W, Al, Hf or any other added cation weren't checked, nor were any masses, edges or permittivities. Four densities, of In–Si and In–Sn oxides, were 7.2% off in r²SCAN (root mean square), and their changes by 60% of the measured ones, which misses our bars of 5 and 50%. In–Si's three were 5 to 9% too high and In–Sn's 4% too low, but they were measured in different ways. With no bar set, ours were 16 and 21% denser than an ALD Sn–Zn oxide and SnO₂ from solution. The peaks of nine In–O, Sn–O and Zn–O bond lengths were 0.8% off (root mean square), within our bar of 2%. Against six measured gaps of oxides with Sn or Mg, HSE06's were 17 to 45% too narrow (31% on average), which misses our bar of 15%, r²SCAN's 63% and TASK's 36%, while DD-RSH-CAM's were on average 18% too wide. HISS's and DD-PBE0's were 12 and 15% off, either way (root mean squares). No method gave the changes from film to film better than guessing none, though the papers' ways of reading a gap differ by about as much as their films do. A measured gap is an extrapolated onset, which leaves out the tail states that set these."], "members": [{"member": "Ga:Sn = 1:1, in cells of 154 atoms, cooled at 30 K/ps", "note": "r²SCAN's standard error over 6 cells is 0.03. The two DD hybrids take 1/ε∞ = 0.279. Its cells' Bragg strength, a measure of order that is about 1 in a crystal, and lower in a glass's larger cells, is 0.18.", "r²SCAN": 1.58, "TASK": 2.48, "HSE06": 2.63, "HISS": 3.63, "DD-PBE0": 3.62, "DD-RSH-CAM": 4.38}, {"member": "In:Ga:Sn = 1:1:1, in cells of 152 atoms, cooled at 30 K/ps", "note": "r²SCAN's standard error over 6 cells is 0.04. The two DD hybrids take 1/ε∞ = 0.269. Its cells' Bragg strength, a measure of order that is about 1 in a crystal, and lower in a glass's larger cells, is 0.22.", "r²SCAN": 1.46, "TASK": 2.39, "HSE06": 2.48, "HISS": 3.46, "DD-PBE0": 3.37, "DD-RSH-CAM": 4.1}, {"member": "In:Ga:Sn = 4:1:1, in cells of 155 atoms, cooled at 30 K/ps", "note": "r²SCAN's standard error over 6 cells is 0.03. The two DD hybrids take 1/ε∞ = 0.254. Its cells' Bragg strength, a measure of order that is about 1 in a crystal, and lower in a glass's larger cells, is 0.22.", "r²SCAN": 1.18, "TASK": 2.1, "HSE06": 2.17, "HISS": 3.13, "DD-PBE0": 2.9, "DD-RSH-CAM": 3.62}, {"member": "In₂O₃, in cells of 150 atoms, cooled at 30 K/ps", "note": "r²SCAN's standard error over 6 cells is 0.04. The two DD hybrids take 1/ε∞ = 0.238. Its cells' Bragg strength, a measure of order that is about 1 in a crystal, and lower in a glass's larger cells, is 0.27.", "r²SCAN": 0.93, "TASK": 1.8, "HSE06": 1.87, "HISS": 2.8, "DD-PBE0": 2.44, "DD-RSH-CAM": 3.13}], "agreement": {"margin": 0.1, "all methods": {"on_each_member's_sign": {"agree": 4, "disagree": 0}, "on_each_pair's_order": {"agree": 5, "disagree": 0, "too_close_to_tell": 1}}, "TASK against r²SCAN": {"on_each_member's_sign": {"agree": 4, "disagree": 0}, "on_each_pair's_order": {"agree": 5, "disagree": 0, "too_close_to_tell": 1}, "mean_difference": 0.905, "mean_absolute_difference_as_percent_of_the_mean_size": 70.3, "mean_absolute_difference_in_changes_between_members_as_percent_of_their_mean_size": 9.0}, "HSE06 against r²SCAN": {"on_each_member's_sign": {"agree": 4, "disagree": 0}, "on_each_pair's_order": {"agree": 6, "disagree": 0}, "mean_difference": 1.0, "mean_absolute_difference_as_percent_of_the_mean_size": 77.7, "mean_absolute_difference_in_changes_between_members_as_percent_of_their_mean_size": 16.1}, "HISS against r²SCAN": {"on_each_member's_sign": {"agree": 4, "disagree": 0}, "on_each_pair's_order": {"agree": 6, "disagree": 0}, "mean_difference": 1.97, "mean_absolute_difference_as_percent_of_the_mean_size": 152.8, "mean_absolute_difference_in_changes_between_members_as_percent_of_their_mean_size": 26.5}, "DD-PBE0 against r²SCAN": {"on_each_member's_sign": {"agree": 4, "disagree": 0}, "on_each_pair's_order": {"agree": 6, "disagree": 0}, "mean_difference": 1.79, "mean_absolute_difference_as_percent_of_the_mean_size": 139.4, "mean_absolute_difference_in_changes_between_members_as_percent_of_their_mean_size": 79.8}, "DD-RSH-CAM against r²SCAN": {"on_each_member's_sign": {"agree": 4, "disagree": 0}, "on_each_pair's_order": {"agree": 6, "disagree": 0}, "mean_difference": 2.52, "mean_absolute_difference_as_percent_of_the_mean_size": 195.7, "mean_absolute_difference_in_changes_between_members_as_percent_of_their_mean_size": 89.7}}}, {"quantity": "valence edge against a reference at the O atoms, in eV", "methods_and_checks": ["Plane-wave PAW calculations in the DFT code, on periodic amorphous cells of 52 to 72 metal atoms, which a learned potential quenched and r²SCAN relaxed. The other methods are single points there, and the nuclei are at rest. DD-PBE0 has 1/ε∞ of exact exchange, and HISS is a double range-separated hybrid. DD-RSH-CAM has Thomas and Fermi's range here, counting any filled outer d shells, which isn't fitted to ε(q) as the published method's is. Each value is from six cells, which the methods share, so they can agree on a difference that is only the cells' scatter. Cells that began to crystallise, or that formed an O–O or metal–metal bond, were dropped, and r²SCAN aged the rest by keeping the lower forms that passing defects set off. Real films are sputtered or grown, and not quenched. An edge's zero is the electrostatic potential within 0.5 Å of the O nuclei, less the free atom's, as a mean. It depends on the PAW datasets, so only changes between films in one method mean anything. Those aren't band offsets, since the zero moves with O's neighbours, as a core level does. Before any ageing, eight cells of InGaZnO₄ that were three times as large had mean gaps at Γ 11 ± 4% narrower in r²SCAN and 7 ± 2% in HSE06 than eight of 168 atoms (with standard errors). So the gap isn't converged in size, probably since a larger cell holds a deeper tail state."], "members": [{"member": "Ga:Sn = 1:1, in cells of 154 atoms, cooled at 30 K/ps", "note": "r²SCAN's standard error over 6 cells is 0.03. The two DD hybrids take 1/ε∞ = 0.279.", "r²SCAN": -10.2, "TASK": -10.73, "HSE06": -10.98, "HISS": -12.03, "DD-PBE0": -11.6, "DD-RSH-CAM": -12.34}, {"member": "In:Ga:Sn = 1:1:1, in cells of 152 atoms, cooled at 30 K/ps", "note": "r²SCAN's standard error over 6 cells is 0.03. The two DD hybrids take 1/ε∞ = 0.269.", "r²SCAN": -10.32, "TASK": -10.85, "HSE06": -11.07, "HISS": -12.12, "DD-PBE0": -11.62, "DD-RSH-CAM": -12.35}, {"member": "In:Ga:Sn = 4:1:1, in cells of 155 atoms, cooled at 30 K/ps", "note": "r²SCAN's standard error over 6 cells is 0.03. The two DD hybrids take 1/ε∞ = 0.254.", "r²SCAN": -10.34, "TASK": -10.88, "HSE06": -11.08, "HISS": -12.13, "DD-PBE0": -11.52, "DD-RSH-CAM": -12.26}, {"member": "In₂O₃, in cells of 150 atoms, cooled at 30 K/ps", "note": "r²SCAN's standard error over 6 cells is 0.04. The two DD hybrids take 1/ε∞ = 0.238.", "r²SCAN": -10.43, "TASK": -10.97, "HSE06": -11.13, "HISS": -12.18, "DD-PBE0": -11.46, "DD-RSH-CAM": -12.19}], "agreement": {"margin": 0.09, "all methods": {"on_each_member's_sign": {"agree": 4, "disagree": 0}, "on_each_pair's_order": {"agree": 0, "disagree": 2, "too_close_to_tell": 4}}, "TASK against r²SCAN": {"on_each_member's_sign": {"agree": 4, "disagree": 0}, "on_each_pair's_order": {"agree": 4, "disagree": 0, "too_close_to_tell": 2}, "mean_difference": -0.535, "mean_absolute_difference_as_percent_of_the_mean_size": 5.2, "mean_absolute_difference_in_changes_between_members_as_percent_of_their_mean_size": 5.6}, "HSE06 against r²SCAN": {"on_each_member's_sign": {"agree": 4, "disagree": 0}, "on_each_pair's_order": {"agree": 2, "disagree": 0, "too_close_to_tell": 4}, "mean_difference": -0.743, "mean_absolute_difference_as_percent_of_the_mean_size": 7.2, "mean_absolute_difference_in_changes_between_members_as_percent_of_their_mean_size": 35.2}, "HISS against r²SCAN": {"on_each_member's_sign": {"agree": 4, "disagree": 0}, "on_each_pair's_order": {"agree": 2, "disagree": 0, "too_close_to_tell": 4}, "mean_difference": -1.79, "mean_absolute_difference_as_percent_of_the_mean_size": 17.4, "mean_absolute_difference_in_changes_between_members_as_percent_of_their_mean_size": 35.2}, "DD-PBE0 against r²SCAN": {"on_each_member's_sign": {"agree": 4, "disagree": 0}, "on_each_pair's_order": {"agree": 0, "disagree": 2, "too_close_to_tell": 4}, "mean_difference": -1.23, "mean_absolute_difference_as_percent_of_the_mean_size": 11.9, "mean_absolute_difference_in_changes_between_members_as_percent_of_their_mean_size": 173.2}, "DD-RSH-CAM against r²SCAN": {"on_each_member's_sign": {"agree": 4, "disagree": 0}, "on_each_pair's_order": {"agree": 0, "disagree": 2, "too_close_to_tell": 4}, "mean_difference": -1.96, "mean_absolute_difference_as_percent_of_the_mean_size": 19.0, "mean_absolute_difference_in_changes_between_members_as_percent_of_their_mean_size": 176.1}}}, {"quantity": "conduction edge against a reference at the O atoms, in eV", "methods_and_checks": ["Plane-wave PAW calculations in the DFT code, on periodic amorphous cells of 52 to 72 metal atoms, which a learned potential quenched and r²SCAN relaxed. The other methods are single points there, and the nuclei are at rest. DD-PBE0 has 1/ε∞ of exact exchange, and HISS is a double range-separated hybrid. DD-RSH-CAM has Thomas and Fermi's range here, counting any filled outer d shells, which isn't fitted to ε(q) as the published method's is. Each value is from six cells, which the methods share, so they can agree on a difference that is only the cells' scatter. Cells that began to crystallise, or that formed an O–O or metal–metal bond, were dropped, and r²SCAN aged the rest by keeping the lower forms that passing defects set off. Real films are sputtered or grown, and not quenched. An edge's zero is the electrostatic potential within 0.5 Å of the O nuclei, less the free atom's, as a mean. It depends on the PAW datasets, so only changes between films in one method mean anything. Those aren't band offsets, since the zero moves with O's neighbours, as a core level does."], "members": [{"member": "Ga:Sn = 1:1, in cells of 154 atoms, cooled at 30 K/ps", "note": "r²SCAN's standard error over 6 cells is 0.01. The two DD hybrids take 1/ε∞ = 0.279.", "r²SCAN": -8.63, "TASK": -8.25, "HSE06": -8.35, "HISS": -8.41, "DD-PBE0": -7.98, "DD-RSH-CAM": -7.96}, {"member": "In:Ga:Sn = 1:1:1, in cells of 152 atoms, cooled at 30 K/ps", "note": "r²SCAN's standard error over 6 cells is 0.02. The two DD hybrids take 1/ε∞ = 0.269.", "r²SCAN": -8.86, "TASK": -8.46, "HSE06": -8.59, "HISS": -8.66, "DD-PBE0": -8.25, "DD-RSH-CAM": -8.26}, {"member": "In:Ga:Sn = 4:1:1, in cells of 155 atoms, cooled at 30 K/ps", "note": "r²SCAN's standard error over 6 cells is 0.005. The two DD hybrids take 1/ε∞ = 0.254.", "r²SCAN": -9.16, "TASK": -8.78, "HSE06": -8.91, "HISS": -9.0, "DD-PBE0": -8.62, "DD-RSH-CAM": -8.64}, {"member": "In₂O₃, in cells of 150 atoms, cooled at 30 K/ps", "note": "r²SCAN's standard error over 6 cells is 0.008. The two DD hybrids take 1/ε∞ = 0.238.", "r²SCAN": -9.5, "TASK": -9.16, "HSE06": -9.27, "HISS": -9.38, "DD-PBE0": -9.02, "DD-RSH-CAM": -9.05}], "agreement": {"margin": 0.03, "all methods": {"on_each_member's_sign": {"agree": 4, "disagree": 0}, "on_each_pair's_order": {"agree": 6, "disagree": 0}}, "TASK against r²SCAN": {"on_each_member's_sign": {"agree": 4, "disagree": 0}, "on_each_pair's_order": {"agree": 6, "disagree": 0}, "mean_difference": 0.375, "mean_absolute_difference_as_percent_of_the_mean_size": 4.1, "mean_absolute_difference_in_changes_between_members_as_percent_of_their_mean_size": 6.2}, "HSE06 against r²SCAN": {"on_each_member's_sign": {"agree": 4, "disagree": 0}, "on_each_pair's_order": {"agree": 6, "disagree": 0}, "mean_difference": 0.258, "mean_absolute_difference_as_percent_of_the_mean_size": 2.8, "mean_absolute_difference_in_changes_between_members_as_percent_of_their_mean_size": 5.8}, "HISS against r²SCAN": {"on_each_member's_sign": {"agree": 4, "disagree": 0}, "on_each_pair's_order": {"agree": 6, "disagree": 0}, "mean_difference": 0.175, "mean_absolute_difference_as_percent_of_the_mean_size": 1.9, "mean_absolute_difference_in_changes_between_members_as_percent_of_their_mean_size": 11.7}, "DD-PBE0 against r²SCAN": {"on_each_member's_sign": {"agree": 4, "disagree": 0}, "on_each_pair's_order": {"agree": 6, "disagree": 0}, "mean_difference": 0.57, "mean_absolute_difference_as_percent_of_the_mean_size": 6.3, "mean_absolute_difference_in_changes_between_members_as_percent_of_their_mean_size": 19.9}, "DD-RSH-CAM against r²SCAN": {"on_each_member's_sign": {"agree": 4, "disagree": 0}, "on_each_pair's_order": {"agree": 6, "disagree": 0}, "mean_difference": 0.56, "mean_absolute_difference_as_percent_of_the_mean_size": 6.2, "mean_absolute_difference_in_changes_between_members_as_percent_of_their_mean_size": 25.4}}}, {"quantity": "electron's effective mass, in m₀", "methods_and_checks": ["Plane-wave PAW calculations in the DFT code, on periodic amorphous cells of 52 to 72 metal atoms, which a learned potential quenched and r²SCAN relaxed. The other methods are single points there, and the nuclei are at rest. Each value is from six cells, which the methods share, so they can agree on a difference that is only the cells' scatter. Cells that began to crystallise, or that formed an O–O or metal–metal bond, were dropped, and r²SCAN aged the rest by keeping the lower forms that passing defects set off. Real films are sputtered or grown, and not quenched. The mass is the mean of three at the conduction band's minimum, with no carriers."], "members": [{"member": "Ga:Sn = 1:1, in cells of 154 atoms, cooled at 30 K/ps", "note": "r²SCAN's standard error over 6 cells is 0.002.", "r²SCAN": 0.254, "TASK": 0.309, "HSE06": 0.27}, {"member": "In:Ga:Sn = 1:1:1, in cells of 152 atoms, cooled at 30 K/ps", "note": "r²SCAN's standard error over 6 cells is 0.002.", "r²SCAN": 0.23, "TASK": 0.28, "HSE06": 0.248}, {"member": "In:Ga:Sn = 4:1:1, in cells of 155 atoms, cooled at 30 K/ps", "note": "r²SCAN's standard error over 6 cells is 0.003.", "r²SCAN": 0.206, "TASK": 0.254, "HSE06": 0.226}, {"member": "In₂O₃, in cells of 150 atoms, cooled at 30 K/ps", "note": "r²SCAN's standard error over 6 cells is 0.002.", "r²SCAN": 0.179, "TASK": 0.226, "HSE06": 0.202}], "agreement": {"margin": 0.004, "all methods": {"on_each_member's_sign": {"agree": 4, "disagree": 0}, "on_each_pair's_order": {"agree": 6, "disagree": 0}}, "TASK against r²SCAN": {"on_each_member's_sign": {"agree": 4, "disagree": 0}, "on_each_pair's_order": {"agree": 6, "disagree": 0}, "mean_difference": 0.05, "mean_absolute_difference_as_percent_of_the_mean_size": 23.0, "mean_absolute_difference_in_changes_between_members_as_percent_of_their_mean_size": 10.4}, "HSE06 against r²SCAN": {"on_each_member's_sign": {"agree": 4, "disagree": 0}, "on_each_pair's_order": {"agree": 6, "disagree": 0}, "mean_difference": 0.0193, "mean_absolute_difference_as_percent_of_the_mean_size": 8.9, "mean_absolute_difference_in_changes_between_members_as_percent_of_their_mean_size": 9.2}}}, {"quantity": "optical permittivity ε∞", "methods_and_checks": ["Plane-wave PAW calculations in the DFT code, on periodic amorphous cells of 52 to 72 metal atoms, which a learned potential quenched and r²SCAN relaxed. The other methods are single points there, and the nuclei are at rest. Each value is from six cells, which the methods share, so they can agree on a difference that is only the cells' scatter. Cells that began to crystallise, or that formed an O–O or metal–metal bond, were dropped, and r²SCAN aged the rest by keeping the lower forms that passing defects set off. Real films are sputtered or grown, and not quenched. DD-PBE0's share of exact exchange is here 1.11 over r²SCAN's ε∞ of the cell. Its field is here at one k-point, in place of a 2×2×2 mesh, which lowered its ε∞ by 1% in a cell of InGaZnO₄."], "members": [{"member": "Ga:Sn = 1:1, in cells of 154 atoms, cooled at 30 K/ps", "note": "r²SCAN's standard error over 6 cells is 0.02.", "r²SCAN": 3.95, "DD-PBE0": 3.59}, {"member": "In:Ga:Sn = 1:1:1, in cells of 152 atoms, cooled at 30 K/ps", "note": "r²SCAN's standard error over 6 cells is 0.02.", "r²SCAN": 4.1, "DD-PBE0": 3.72}, {"member": "In:Ga:Sn = 4:1:1, in cells of 155 atoms, cooled at 30 K/ps", "note": "r²SCAN's standard error over 6 cells is 0.03.", "r²SCAN": 4.34, "DD-PBE0": 3.93}, {"member": "In₂O₃, in cells of 150 atoms, cooled at 30 K/ps", "note": "r²SCAN's standard error over 6 cells is 0.02.", "r²SCAN": 4.65, "DD-PBE0": 4.2}], "agreement": {"margin": 0.05, "DD-PBE0 against r²SCAN": {"on_each_member's_sign": {"agree": 4, "disagree": 0}, "on_each_pair's_order": {"agree": 6, "disagree": 0}, "mean_difference": -0.4, "mean_absolute_difference_as_percent_of_the_mean_size": 9.4, "mean_absolute_difference_in_changes_between_members_as_percent_of_their_mean_size": 12.8}}}, {"quantity": "ions' part of the static permittivity", "methods_and_checks": ["Plane-wave PAW calculations in the DFT code, on periodic amorphous cells of 52 to 72 metal atoms, which a learned potential quenched and r²SCAN relaxed. The other methods are single points there, and the nuclei are at rest. Each value is from six cells, which the methods share, so they can agree on a difference that is only the cells' scatter. Cells that began to crystallise, or that formed an O–O or metal–metal bond, were dropped, and r²SCAN aged the rest by keeping the lower forms that passing defects set off. Real films are sputtered or grown, and not quenched. The ions' part is harmonic and at fixed strain, and one soft mode can raise it greatly, so a film's is its cells' median."], "members": [{"member": "Ga:Sn = 1:1, in cells of 154 atoms, cooled at 30 K/ps", "note": "r²SCAN's standard error over 6 cells is 0.2.", "r²SCAN": 8.6}, {"member": "In:Ga:Sn = 1:1:1, in cells of 152 atoms, cooled at 30 K/ps", "note": "r²SCAN's standard error over 6 cells is 0.5.", "r²SCAN": 10.0}, {"member": "In:Ga:Sn = 4:1:1, in cells of 155 atoms, cooled at 30 K/ps", "note": "r²SCAN's standard error over 6 cells is 0.8.", "r²SCAN": 11.9}, {"member": "In₂O₃, in cells of 150 atoms, cooled at 30 K/ps", "note": "r²SCAN's standard error over 6 cells is 0.5.", "r²SCAN": 12.4}]}, {"quantity": "density, in g/cm³", "methods_and_checks": ["Plane-wave PAW calculations in the DFT code, on periodic amorphous cells of 52 to 72 metal atoms, which a learned potential quenched and r²SCAN relaxed. The other methods are single points there, and the nuclei are at rest. Each value is from six cells, which the methods share, so they can agree on a difference that is only the cells' scatter. Cells that began to crystallise, or that formed an O–O or metal–metal bond, were dropped, and r²SCAN aged the rest by keeping the lower forms that passing defects set off. Real films are sputtered or grown, and not quenched. Measured amorphous oxides with Sn, Si or Mg were compared with the nearest of our films, or with a mean of two. Films with W, Al, Hf or any other added cation weren't checked, nor were any masses, edges or permittivities. Four densities, of In–Si and In–Sn oxides, were 7.2% off in r²SCAN (root mean square), and their changes by 60% of the measured ones, which misses our bars of 5 and 50%. In–Si's three were 5 to 9% too high and In–Sn's 4% too low, but they were measured in different ways. With no bar set, ours were 16 and 21% denser than an ALD Sn–Zn oxide and SnO₂ from solution."], "members": [{"member": "Ga:Sn = 1:1, in cells of 154 atoms, cooled at 30 K/ps", "note": "r²SCAN's standard error over 6 cells is 0.03. Its cells' Bragg strength, a measure of order that is about 1 in a crystal, and lower in a glass's larger cells, is 0.18.", "r²SCAN": 5.95}, {"member": "In:Ga:Sn = 1:1:1, in cells of 152 atoms, cooled at 30 K/ps", "note": "r²SCAN's standard error over 6 cells is 0.03. Its cells' Bragg strength, a measure of order that is about 1 in a crystal, and lower in a glass's larger cells, is 0.22.", "r²SCAN": 6.24}, {"member": "In:Ga:Sn = 4:1:1, in cells of 155 atoms, cooled at 30 K/ps", "note": "r²SCAN's standard error over 6 cells is 0.05. Its cells' Bragg strength, a measure of order that is about 1 in a crystal, and lower in a glass's larger cells, is 0.22.", "r²SCAN": 6.61}, {"member": "In₂O₃, in cells of 150 atoms, cooled at 30 K/ps", "note": "r²SCAN's standard error over 6 cells is 0.03. Its cells' Bragg strength, a measure of order that is about 1 in a crystal, and lower in a glass's larger cells, is 0.27.", "r²SCAN": 7.01}]}, {"quantity": "mean Ga–O bond, in Å", "methods_and_checks": ["Plane-wave PAW calculations in the DFT code, on periodic amorphous cells of 52 to 72 metal atoms, which a learned potential quenched and r²SCAN relaxed. The other methods are single points there, and the nuclei are at rest. Each value is from six cells, which the methods share, so they can agree on a difference that is only the cells' scatter. Cells that began to crystallise, or that formed an O–O or metal–metal bond, were dropped, and r²SCAN aged the rest by keeping the lower forms that passing defects set off. Real films are sputtered or grown, and not quenched. A metal atom is bonded to each O within 2.65 Å for In, 2.4 Å for Ga, 2.35 Å for Al, 2.7 Å for Sc, 2.95 Å for Y, 3.2 Å for La, 2.15 Å for Si, 2.35 Å for Ge, 2.6 Å for Sn, 2.55 Å for Ti, 2.8 Å for Zr, 2.75 Å for Hf, 2.55 Å for Sb, 2.65 Å for Nb, 2.6 Å for Ta, 2.55 Å for W, 2.65 Å for Mg and 2.5 Å for Zn."], "members": [{"member": "Ga:Sn = 1:1, in cells of 154 atoms, cooled at 30 K/ps", "note": "r²SCAN's standard error over 6 cells is 0.004.", "r²SCAN": 1.919}, {"member": "In:Ga:Sn = 1:1:1, in cells of 152 atoms, cooled at 30 K/ps", "note": "r²SCAN's standard error over 6 cells is 0.003.", "r²SCAN": 1.903}, {"member": "In:Ga:Sn = 4:1:1, in cells of 155 atoms, cooled at 30 K/ps", "note": "r²SCAN's standard error over 6 cells is 0.008.", "r²SCAN": 1.914}]}, {"quantity": "mean Sn–O bond, in Å", "methods_and_checks": ["Plane-wave PAW calculations in the DFT code, on periodic amorphous cells of 52 to 72 metal atoms, which a learned potential quenched and r²SCAN relaxed. The other methods are single points there, and the nuclei are at rest. Each value is from six cells, which the methods share, so they can agree on a difference that is only the cells' scatter. Cells that began to crystallise, or that formed an O–O or metal–metal bond, were dropped, and r²SCAN aged the rest by keeping the lower forms that passing defects set off. Real films are sputtered or grown, and not quenched. A metal atom is bonded to each O within 2.65 Å for In, 2.4 Å for Ga, 2.35 Å for Al, 2.7 Å for Sc, 2.95 Å for Y, 3.2 Å for La, 2.15 Å for Si, 2.35 Å for Ge, 2.6 Å for Sn, 2.55 Å for Ti, 2.8 Å for Zr, 2.75 Å for Hf, 2.55 Å for Sb, 2.65 Å for Nb, 2.6 Å for Ta, 2.55 Å for W, 2.65 Å for Mg and 2.5 Å for Zn."], "members": [{"member": "Ga:Sn = 1:1, in cells of 154 atoms, cooled at 30 K/ps", "note": "r²SCAN's standard error over 6 cells is 0.002.", "r²SCAN": 2.081}, {"member": "In:Ga:Sn = 1:1:1, in cells of 152 atoms, cooled at 30 K/ps", "note": "r²SCAN's standard error over 6 cells is 0.004.", "r²SCAN": 2.075}, {"member": "In:Ga:Sn = 4:1:1, in cells of 155 atoms, cooled at 30 K/ps", "note": "r²SCAN's standard error over 6 cells is 0.006.", "r²SCAN": 2.087}]}, {"quantity": "mean number of bonds of Ga", "methods_and_checks": ["Plane-wave PAW calculations in the DFT code, on periodic amorphous cells of 52 to 72 metal atoms, which a learned potential quenched and r²SCAN relaxed. The other methods are single points there, and the nuclei are at rest. Each value is from six cells, which the methods share, so they can agree on a difference that is only the cells' scatter. Cells that began to crystallise, or that formed an O–O or metal–metal bond, were dropped, and r²SCAN aged the rest by keeping the lower forms that passing defects set off. Real films are sputtered or grown, and not quenched. A metal atom is bonded to each O within 2.65 Å for In, 2.4 Å for Ga, 2.35 Å for Al, 2.7 Å for Sc, 2.95 Å for Y, 3.2 Å for La, 2.15 Å for Si, 2.35 Å for Ge, 2.6 Å for Sn, 2.55 Å for Ti, 2.8 Å for Zr, 2.75 Å for Hf, 2.55 Å for Sb, 2.65 Å for Nb, 2.6 Å for Ta, 2.55 Å for W, 2.65 Å for Mg and 2.5 Å for Zn."], "members": [{"member": "Ga:Sn = 1:1, in cells of 154 atoms, cooled at 30 K/ps", "note": "r²SCAN's standard error over 6 cells is 0.05.", "r²SCAN": 4.67}, {"member": "In:Ga:Sn = 1:1:1, in cells of 152 atoms, cooled at 30 K/ps", "note": "r²SCAN's standard error over 6 cells is 0.04.", "r²SCAN": 4.45}, {"member": "In:Ga:Sn = 4:1:1, in cells of 155 atoms, cooled at 30 K/ps", "note": "r²SCAN's standard error over 6 cells is 0.1.", "r²SCAN": 4.6}]}, {"quantity": "mean number of bonds of Sn", "methods_and_checks": ["Plane-wave PAW calculations in the DFT code, on periodic amorphous cells of 52 to 72 metal atoms, which a learned potential quenched and r²SCAN relaxed. The other methods are single points there, and the nuclei are at rest. Each value is from six cells, which the methods share, so they can agree on a difference that is only the cells' scatter. Cells that began to crystallise, or that formed an O–O or metal–metal bond, were dropped, and r²SCAN aged the rest by keeping the lower forms that passing defects set off. Real films are sputtered or grown, and not quenched. A metal atom is bonded to each O within 2.65 Å for In, 2.4 Å for Ga, 2.35 Å for Al, 2.7 Å for Sc, 2.95 Å for Y, 3.2 Å for La, 2.15 Å for Si, 2.35 Å for Ge, 2.6 Å for Sn, 2.55 Å for Ti, 2.8 Å for Zr, 2.75 Å for Hf, 2.55 Å for Sb, 2.65 Å for Nb, 2.6 Å for Ta, 2.55 Å for W, 2.65 Å for Mg and 2.5 Å for Zn."], "members": [{"member": "Ga:Sn = 1:1, in cells of 154 atoms, cooled at 30 K/ps", "note": "r²SCAN's standard error over 6 cells is 0.02.", "r²SCAN": 5.81}, {"member": "In:Ga:Sn = 1:1:1, in cells of 152 atoms, cooled at 30 K/ps", "note": "r²SCAN's standard error over 6 cells is 0.06.", "r²SCAN": 5.73}, {"member": "In:Ga:Sn = 4:1:1, in cells of 155 atoms, cooled at 30 K/ps", "note": "r²SCAN's standard error over 6 cells is 0.05.", "r²SCAN": 5.92}]}, {"quantity": "mean number of bonds of O", "methods_and_checks": ["Plane-wave PAW calculations in the DFT code, on periodic amorphous cells of 52 to 72 metal atoms, which a learned potential quenched and r²SCAN relaxed. The other methods are single points there, and the nuclei are at rest. Each value is from six cells, which the methods share, so they can agree on a difference that is only the cells' scatter. Cells that began to crystallise, or that formed an O–O or metal–metal bond, were dropped, and r²SCAN aged the rest by keeping the lower forms that passing defects set off. Real films are sputtered or grown, and not quenched. A metal atom is bonded to each O within 2.65 Å for In, 2.4 Å for Ga, 2.35 Å for Al, 2.7 Å for Sc, 2.95 Å for Y, 3.2 Å for La, 2.15 Å for Si, 2.35 Å for Ge, 2.6 Å for Sn, 2.55 Å for Ti, 2.8 Å for Zr, 2.75 Å for Hf, 2.55 Å for Sb, 2.65 Å for Nb, 2.6 Å for Ta, 2.55 Å for W, 2.65 Å for Mg and 2.5 Å for Zn."], "members": [{"member": "Ga:Sn = 1:1, in cells of 154 atoms, cooled at 30 K/ps", "note": "r²SCAN's standard error over 6 cells is 0.01.", "r²SCAN": 2.99}, {"member": "In:Ga:Sn = 1:1:1, in cells of 152 atoms, cooled at 30 K/ps", "note": "r²SCAN's standard error over 6 cells is 0.02.", "r²SCAN": 3.17}, {"member": "In:Ga:Sn = 4:1:1, in cells of 155 atoms, cooled at 30 K/ps", "note": "r²SCAN's standard error over 6 cells is 0.03.", "r²SCAN": 3.47}, {"member": "In₂O₃, in cells of 150 atoms, cooled at 30 K/ps", "note": "r²SCAN's standard error over 6 cells is 0.01.", "r²SCAN": 3.77}]}, {"quantity": "mean In–O bond, in Å", "methods_and_checks": ["Plane-wave PAW calculations in the DFT code, on periodic amorphous cells of 52 to 72 metal atoms, which a learned potential quenched and r²SCAN relaxed. The other methods are single points there, and the nuclei are at rest. Each value is from six cells, which the methods share, so they can agree on a difference that is only the cells' scatter. Cells that began to crystallise, or that formed an O–O or metal–metal bond, were dropped, and r²SCAN aged the rest by keeping the lower forms that passing defects set off. Real films are sputtered or grown, and not quenched. A metal atom is bonded to each O within 2.65 Å for In, 2.4 Å for Ga, 2.35 Å for Al, 2.7 Å for Sc, 2.95 Å for Y, 3.2 Å for La, 2.15 Å for Si, 2.35 Å for Ge, 2.6 Å for Sn, 2.55 Å for Ti, 2.8 Å for Zr, 2.75 Å for Hf, 2.55 Å for Sb, 2.65 Å for Nb, 2.6 Å for Ta, 2.55 Å for W, 2.65 Å for Mg and 2.5 Å for Zn."], "members": [{"member": "In:Ga:Sn = 1:1:1, in cells of 152 atoms, cooled at 30 K/ps", "note": "r²SCAN's standard error over 6 cells is 0.003.", "r²SCAN": 2.193}, {"member": "In:Ga:Sn = 4:1:1, in cells of 155 atoms, cooled at 30 K/ps", "note": "r²SCAN's standard error over 6 cells is 0.003.", "r²SCAN": 2.192}, {"member": "In₂O₃, in cells of 150 atoms, cooled at 30 K/ps", "note": "r²SCAN's standard error over 6 cells is 0.002.", "r²SCAN": 2.19}]}, {"quantity": "mean number of bonds of In", "methods_and_checks": ["Plane-wave PAW calculations in the DFT code, on periodic amorphous cells of 52 to 72 metal atoms, which a learned potential quenched and r²SCAN relaxed. The other methods are single points there, and the nuclei are at rest. Each value is from six cells, which the methods share, so they can agree on a difference that is only the cells' scatter. Cells that began to crystallise, or that formed an O–O or metal–metal bond, were dropped, and r²SCAN aged the rest by keeping the lower forms that passing defects set off. Real films are sputtered or grown, and not quenched. A metal atom is bonded to each O within 2.65 Å for In, 2.4 Å for Ga, 2.35 Å for Al, 2.7 Å for Sc, 2.95 Å for Y, 3.2 Å for La, 2.15 Å for Si, 2.35 Å for Ge, 2.6 Å for Sn, 2.55 Å for Ti, 2.8 Å for Zr, 2.75 Å for Hf, 2.55 Å for Sb, 2.65 Å for Nb, 2.6 Å for Ta, 2.55 Å for W, 2.65 Å for Mg and 2.5 Å for Zn."], "members": [{"member": "In:Ga:Sn = 1:1:1, in cells of 152 atoms, cooled at 30 K/ps", "note": "r²SCAN's standard error over 6 cells is 0.06.", "r²SCAN": 5.67}, {"member": "In:Ga:Sn = 4:1:1, in cells of 155 atoms, cooled at 30 K/ps", "note": "r²SCAN's standard error over 6 cells is 0.05.", "r²SCAN": 5.61}, {"member": "In₂O₃, in cells of 150 atoms, cooled at 30 K/ps", "note": "r²SCAN's standard error over 6 cells is 0.02.", "r²SCAN": 5.65}]}]}